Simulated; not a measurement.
{"material": "Fm-3m GeTe(100) on Fm-3m LaP(100)", "family": "junctions of semiconductors and insulators", "design": {"substrate": "LaP", "film": "GeTe Fm-3m", "fit": 1}, "method": "One abrupt interface between two stoichiometric slabs in vacuum, at 0 K, with the film strained to the substrate. Indices are on the axes of each space group's standard setting. Each crystal was relaxed beforehand in r²SCAN+rVV10 in VASP. The learned potential PET-MAD ranked its faces and endings, and with D3 chose the arrangement, and but for magnetic metals and some other magnets set the film's thinning and inner displacements and each slab's far face, which DFT holds as they are. r²SCAN+rVV10 in our DFT code (PAW, 480 eV, dipole correction) relaxed up to 6 Å on each side of the interface, and the same atoms of each slab alone, for up to three pairs of endings. The values are those of the pair with the highest work of separation less the cost of its two cuts, which is the potential's less what the bare slabs gain in DFT. Band edges are those of the unstrained bulk crystals in HSE06, plus any spin–orbit shift from r²SCAN in VASP, lined up by the atoms' potentials in each slab's middle, and followed to the interface along any field there.", "check_against_measurements": {"summary": "The valence offsets were compared with published measurements on 103 pairs, whatever face was measured, and the conduction offsets on 40, many of them derived from measured gaps. They were 0.91 and 0.93 eV off (root mean square). Half of the valence offsets were within 0.38 eV, but 19 missed by over 1 eV, and the worst by 3.9 eV. Sorted afterwards, those with a face that is said to be made neutral by a partly filled plane, or with a warning of a field, did no better than predicting no change, and those with a gap of over 6 eV were about 1.2 eV off. The work and the dipole are unchecked. About a fifth of the library was added after this comparison: most of its magnets, ordered alloys and semimetals, every crystal of over 24 atoms, and those with Pr, Nd or a noble gas.", "properties": {"valence offset": {"bar": "missed, with a mean error in a change of 0.92 eV, against a bar of 0.35 and 1.76 for predicting no change", "least_change_taken_as_resolved": "0.95 eV"}, "conduction offset": {"bar": "missed, with a mean error in a change of 0.70 eV, against a bar of 0.35 and 1.42 for predicting no change", "least_change_taken_as_resolved": "0.95 eV"}}}, "known_limit": "Our DFT code often warns that a k-mesh, which is shifted off Γ, lacks the crystal's symmetry. For 107 bulk crystals with that warning, the HSE06 gaps were within 0.1 eV of VASP's. Its effect on the slabs is untested.", "warnings": ["Spin–orbit coupling may close or invert GeTe's gap, which these edges don't allow for, so they may be out by a few tenths of an eV.", "Nothing tests how far the two crystals would react in time, or whether this interface could be grown. Other faces, endings or oxygen contents can give very different values."], "caution": "Some of these results are doubtful; see the notes after them.", "substrate": {"formula": "LaP", "space_group": "Fm-3m", "lattice_lengths_A": [6.05, 6.05, 6.05], "face": "(100)", "cells_in_the_ending": 1, "outer_planes_before_relaxing": "LaP, LaP at 3.0 Å", "on_the_relaxed_bare_face": "each element's outermost atom lies at a depth of 0.0 Å for P and 0.0 Å for La", "hse06_gap_eV": 0.07, "r2scan_rvv10_gap_without_spin_orbit_coupling_eV": 0.05, "spin_orbit_coupling_included": true, "bare_ionisation_energy_eV": 3.96, "bare_electron_affinity_eV": 3.89}, "film": {"formula": "GeTe", "space_group": "Fm-3m", "lattice_lengths_A": [5.945, 5.945, 5.945], "face": "(100)", "cells_in_the_ending": 1, "outer_planes_before_relaxing": "GeTe, GeTe at 3.0 Å", "on_the_relaxed_bare_face": "each element's outermost atom lies at a depth of 0.0 Å for Te and 0.2 Å for Ge", "note": "The lattice lengths are the unstrained crystal's, and the bare levels the strained film's.", "hse06_gap_eV": 0.28, "r2scan_rvv10_gap_without_spin_orbit_coupling_eV": 0.12, "spin_orbit_coupling_included": true, "bare_ionisation_energy_eV": 4.33, "bare_electron_affinity_eV": 4.05}, "fit": "1 cell of GeTe(100) on 1 of LaP(100), with [01-1] along [011], in 18.3 Å² and 32 atoms; the film is strained by +1.8% and +1.8% in the plane and +0.1% along its normal", "values": {"valence_offset_eV": 0.87, "conduction_offset_eV": 1.08, "work_of_separation_J_per_m2": 1.08, "shortest_distance_across_A": 2.5, "interface_dipole_eV": 1.24, "alignment": "a broken gap (type III), with the lower conduction edge in LaP and the higher valence edge in GeTe"}, "standard_errors": {"valence_offset_eV": 0.2, "conduction_offset_eV": 0.2, "interface_dipole_eV": 0.2}, "definitions": {"valence_offset_eV": "The film's valence edge less the substrate's.", "conduction_offset_eV": "The film's conduction edge less the substrate's.", "work_of_separation_J_per_m2": "The energy to part the interface into two relaxed slabs, with the film still strained.", "shortest_distance_across_A": "The shortest distance between an atom of the substrate and one of the film.", "interface_dipole_eV": "How far joining raises the film's levels against the substrate's, from where a common vacuum level puts them.", "standard_errors": "Rough allowances for tied endings, a field in a slab, charge in r²SCAN's bands or a semimetal's gap on the k-mesh. They aren't statistical, and leave out the method's own error."}, "search": ["the learned potential PET-MAD, with D3's dispersion, relaxed 32 placings, and has a work of separation of 1.06 J/m² for this one", "LaP ends, before relaxing and in one cell of its face, in LaP, LaP at 3.0 Å", "GeTe ends, before relaxing and in one cell of its face, in GeTe, GeTe at 3.0 Å"], "other_endings": [], "bonding": "shortest distance across 2.50 Å (Ge–P, the film's atom first); contacts within 1.17 times their covalent radii and 0.7 Å of both atoms' shortest: Ge–P 5.5 per nm² at 2.50 Å, Te–La 5.5 per nm² at 3.13 Å", "structure": {"cell_A": [[4.278, 0.0, 0.0], [0.0, 4.278, 0.0], [0.0, 0.0, 60.48]], "symbols": "La P La P La P La P La P La P La P La P Ge Te Ge Te Ge Te Ge Te Ge Te Ge Te Ge Te Ge Te", "substrate_atoms": 16, "positions_from_the_learned_potential_A": [[2.14, 2.15, 7.79], [4.28, 0.01, 7.74], [0.0, 0.01, 10.73], [2.13, 2.14, 10.7], [2.14, 2.14, 13.71], [0.0, 0.0, 13.71], [0.0, 0.0, 16.74], [2.14, 2.14, 16.74], [2.14, 2.14, 19.76], [0.0, 0.0, 19.76], [0.0, 0.0, 22.79], [2.14, 2.14, 22.79], [2.14, 2.13, 25.75], [4.27, 4.27, 25.79], [0.0, 4.25, 28.74], [2.14, 2.13, 28.83], [4.27, 4.26, 52.58], [2.13, 1.81, 52.74], [2.14, 2.07, 49.93], [0.0, 3.96, 49.82], [4.27, 4.1, 46.72], [2.14, 1.96, 46.72], [2.14, 1.96, 43.75], [4.27, 4.1, 43.75], [4.27, 4.1, 40.77], [2.14, 1.96, 40.77], [2.14, 1.96, 37.8], [4.27, 4.1, 37.8], [0.01, 0.07, 34.88], [2.14, 1.91, 34.82], [2.14, 2.15, 31.38], [0.0, 4.13, 31.85]], "relaxed_positions_A": [[2.14, 2.15, 7.79], [4.28, 0.01, 7.74], [0.0, 0.01, 10.73], [2.13, 2.14, 10.7], [2.14, 2.14, 13.71], [0.0, 0.0, 13.71], [0.0, 0.0, 16.74], [2.14, 2.14, 16.74], [2.14, 2.14, 19.76], [0.0, 0.0, 19.76], [0.0, 0.0, 22.79], [2.14, 2.14, 22.79], [2.14, 2.14, 25.77], [4.28, 4.28, 25.82], [0.0, 4.26, 28.78], [2.14, 2.15, 28.84], [4.28, 4.21, 52.65], [2.14, 1.75, 52.81], [2.14, 2.01, 49.99], [0.01, 3.9, 49.88], [4.28, 4.04, 46.79], [2.14, 1.9, 46.79], [2.14, 1.9, 43.81], [4.28, 4.04, 43.81], [4.28, 4.04, 40.84], [2.14, 1.9, 40.84], [2.14, 1.9, 37.86], [4.28, 4.04, 37.86], [0.01, 0.02, 35.01], [2.14, 1.9, 34.97], [2.14, 2.18, 31.34], [0.0, 4.11, 31.91]], "largest_force_eV_per_A": 0.03}, "notes_on_the_results": {"warnings": ["The slab of LaP carries a field, by which its levels are put 0.19 eV lower at the interface than in its middle. The values are less sure for that.", "r²SCAN all but closes LaP's gap, so its edges are less sure.", "In r²SCAN's narrower gaps the two crystals' bands overlap, so charge that passes between them may make the offsets too small."]}, "run_times": ["structure search with the learned potential PET-MAD and D3 (32 atoms): 80 s on 16 vCPUs (AMD EPYC).", "r²SCAN+rVV10 potentials and edges of a bulk crystal in our DFT code, 2 runs (2 atoms): 3 to 5 s each on 16 vCPUs (AMD EPYC).", "HSE06 band edges of a bulk crystal in our DFT code, 2 runs (2 atoms): 5 to 6 s each on 16 vCPUs (AMD EPYC).", "r²SCAN+rVV10 relaxation of a slab in our DFT code, 3 runs (16 to 32 atoms): 41 to 102 s each on 16 vCPUs (Intel Xeon).", "r²SCAN+rVV10 single point of a slab in our DFT code, 3 runs (16 to 32 atoms): 10 to 113 s each on 16 vCPUs (AMD EPYC, Intel Xeon)."]}